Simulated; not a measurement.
{"material": "R-3m Bi₂Te₂S(0001) on I4/mmm Cs₂HgO₂(001)", "family": "junctions of semiconductors and insulators", "design": {"substrate": "Cs2HgO2", "film": "Bi2Te2S", "fit": 1}, "method": "One abrupt interface between two stoichiometric slabs in vacuum, at 0 K, with the film strained to the substrate. Indices are on the axes of each space group's standard setting. Each crystal was relaxed beforehand in r²SCAN+rVV10 in VASP. The learned potential PET-MAD ranked its faces and endings, and with D3 chose the arrangement, and but for magnetic metals and some other magnets set the film's thinning and inner displacements and each slab's far face, which DFT holds as they are. r²SCAN+rVV10 in our DFT code (PAW, 480 eV, dipole correction) relaxed up to 6 Å on each side of the interface, and the same atoms of each slab alone, for up to three pairs of endings. The values are those of the pair with the highest work of separation less the cost of its two cuts, which is the potential's less what the bare slabs gain in DFT. Band edges are those of the unstrained bulk crystals in HSE06, plus any spin–orbit shift, lined up by the atoms' potentials in each slab's middle, and followed to the interface along any field there. The spin–orbit shifts of Bi₂Te₂S are HSE06's own, on that build. They're how far the whole zone's edges move, against the mean potential, when the coupling is turned on. The spin–orbit shifts of Cs₂HgO₂ are from r²SCAN in VASP.", "check_against_measurements": {"summary": "The valence offsets were compared with published measurements on 103 pairs, whatever face was measured, and the conduction offsets on 40, many of them derived from measured gaps. They were 0.91 and 0.93 eV off (root mean square). Half of the valence offsets were within 0.38 eV, but 19 missed by over 1 eV, and the worst by 3.9 eV. Sorted afterwards, those with a face that is said to be made neutral by a partly filled plane, or with a warning of a field, did no better than predicting no change, and those with a gap of over 6 eV were about 1.2 eV off. The work and the dipole are unchecked. About a fifth of the library was added after this comparison: most of its magnets, ordered alloys and semimetals, every crystal of over 24 atoms, and those with Pr, Nd or a noble gas.", "properties": {"valence offset": {"bar": "missed, with a mean error in a change of 0.92 eV, against a bar of 0.35 and 1.76 for predicting no change", "least_change_taken_as_resolved": "0.95 eV"}, "conduction offset": {"bar": "missed, with a mean error in a change of 0.70 eV, against a bar of 0.35 and 1.42 for predicting no change", "least_change_taken_as_resolved": "0.95 eV"}}}, "known_limit": "Our DFT code often warns that a k-mesh, which is shifted off Γ, lacks the crystal's symmetry. For 107 bulk crystals with that warning, the HSE06 gaps were within 0.1 eV of VASP's. Its effect on the slabs is untested.", "warnings": ["Nothing tests how far the two crystals would react in time, or whether this interface could be grown. Other faces, endings or oxygen contents can give very different values."], "caution": "Some of these results are doubtful; see the notes after them.", "substrate": {"formula": "Cs2HgO2", "space_group": "I4/mmm", "lattice_lengths_A": [4.358, 4.358, 14.579], "face": "(001)", "cells_in_the_ending": 1, "outer_planes_before_relaxing": "Cs, O at 0.4 Å, Hg at 2.4 Å", "on_the_relaxed_bare_face": "each element's outermost atom lies at a depth of 0.0 Å for Cs, 0.5 Å for O and 2.4 Å for Hg", "hse06_gap_eV": 3.41, "r2scan_rvv10_gap_without_spin_orbit_coupling_eV": 2.44, "spin_orbit_coupling_included": true, "bare_ionisation_energy_eV": 3.5, "bare_electron_affinity_eV": 0.1}, "film": {"formula": "Bi2Te2S", "space_group": "R-3m", "lattice_lengths_A": [4.259, 4.259, 30.581], "face": "(0001)", "cells_in_the_ending": 1, "outer_planes_before_relaxing": "Te, Bi at 1.8 Å", "on_the_relaxed_bare_face": "each element's outermost atom lies at a depth of 0.0 Å for Te, 1.8 Å for Bi and 3.5 Å for S", "note": "The lattice lengths are the unstrained crystal's, and the bare levels the strained film's.", "hse06_gap_eV": 0.14, "r2scan_rvv10_gap_without_spin_orbit_coupling_eV": 0.61, "spin_orbit_coupling_included": true, "bare_ionisation_energy_eV": 5.34, "bare_electron_affinity_eV": 5.2}, "fit": "6 cells of Bi₂Te₂S(0001) on 5 of Cs₂HgO₂(001), with [1-210] along [010], in 94.9 Å² and 165 atoms; the film is strained by +2.3% and −1.6% in the plane and −0.7% along its normal", "values": {"valence_offset_eV": null, "conduction_offset_eV": null, "work_of_separation_J_per_m2": 0.22, "shortest_distance_across_A": 3.82, "interface_dipole_eV": null, "alignment": null}, "standard_errors": {"valence_offset_eV": null, "conduction_offset_eV": null, "interface_dipole_eV": null}, "definitions": {"valence_offset_eV": "The film's valence edge less the substrate's.", "conduction_offset_eV": "The film's conduction edge less the substrate's.", "work_of_separation_J_per_m2": "The energy to part the interface into two relaxed slabs, with the film still strained.", "shortest_distance_across_A": "The shortest distance between an atom of the substrate and one of the film.", "interface_dipole_eV": "How far joining raises the film's levels against the substrate's, from where a common vacuum level puts them.", "standard_errors": "Rough allowances for tied endings, a field in a slab, charge in r²SCAN's bands or a semimetal's gap on the k-mesh. They aren't statistical, and leave out the method's own error."}, "search": ["the learned potential PET-MAD, with D3's dispersion, relaxed 32 placings, and has a work of separation of 0.31 J/m² for this one", "Cs₂HgO₂ ends, before relaxing and in one cell of its face, in Cs, O at 0.4 Å, Hg at 2.4 Å", "Bi₂Te₂S ends, before relaxing and in one cell of its face, in Te, Bi at 1.8 Å"], "other_endings": [], "bonding": "shortest distance across 3.82 Å (Te–Cs, the film's atom first); contacts within 1.17 times their covalent radii and 0.7 Å of both atoms' shortest: Te–Cs 7.4 per nm² at 3.82–4.22 Å", "structure": {"cell_A": [[4.358, 0.0, 0.0], [0.0, 21.788, 0.0], [0.0, 0.0, 64.0]], "symbols": "Cs O Hg O Cs Cs O Hg O Cs Cs O Hg O Cs Cs O Hg O Cs Cs O Hg O Cs Cs O Hg O Cs Cs O Hg O Cs Cs O Hg O Cs Cs O Hg O Cs Cs O Hg O Cs Cs O Hg O Cs Cs O Hg O Cs Cs O Hg O Cs Cs O Hg O Cs Cs O Hg O Cs Te Bi S Bi Te Te Bi S Bi Te Te Bi S Bi Te Te Bi S Bi Te Te Bi S Bi Te Te Bi S Bi Te Te Bi S Bi Te Te Bi S Bi Te Te Bi S Bi Te Te Bi S Bi Te Te Bi S Bi Te Te Bi S Bi Te Te Bi S Bi Te Te Bi S Bi Te Te Bi S Bi Te Te Bi S Bi Te Te Bi S Bi Te Te Bi S Bi Te", "substrate_atoms": 75, "positions_from_the_learned_potential_A": [[2.18, 2.18, 6.78], [0.01, 4.37, 7.34], [0.0, 0.0, 9.31], [0.0, 0.0, 11.28], [2.18, 2.18, 11.69], [0.0, 0.0, 14.18], [2.18, 2.18, 14.6], [2.18, 2.18, 16.58], [2.18, 2.18, 18.56], [4.36, 4.36, 18.98], [2.18, 2.18, 21.47], [0.01, 4.36, 21.88], [4.35, 0.0, 23.81], [4.34, 21.79, 25.76], [2.16, 2.12, 26.45], [2.18, 6.54, 6.78], [0.01, 8.72, 7.34], [0.0, 4.36, 9.31], [0.0, 4.36, 11.28], [2.18, 6.54, 11.69], [0.0, 4.36, 14.18], [2.18, 6.54, 14.6], [2.18, 6.54, 16.58], [2.18, 6.54, 18.56], [4.36, 8.72, 18.98], [2.18, 6.54, 21.47], [0.01, 8.71, 21.84], [4.35, 4.35, 23.85], [4.35, 4.34, 25.8], [2.19, 6.49, 26.53], [2.18, 10.9, 6.78], [0.01, 13.08, 7.34], [0.0, 8.72, 9.31], [0.0, 8.72, 11.28], [2.18, 10.89, 11.69], [0.0, 8.72, 14.18], [2.18, 10.89, 14.6], [2.18, 10.89, 16.58], [2.18, 10.89, 18.56], [4.36, 13.07, 18.98], [2.18, 10.89, 21.47], [0.01, 13.09, 21.84], [4.35, 8.68, 23.82], [4.35, 8.67, 25.76], [2.16, 10.89, 26.27], [2.18, 15.26, 6.78], [0.01, 17.44, 7.34], [0.0, 13.08, 9.31], [0.0, 13.07, 11.28], [2.18, 15.25, 11.69], [0.0, 13.07, 14.18], [2.18, 15.25, 14.6], [2.18, 15.25, 16.58], [2.18, 15.25, 18.56], [4.36, 17.43, 18.98], [2.18, 15.25, 21.47], [0.01, 17.44, 21.87], [4.35, 13.11, 23.82], [4.34, 13.11, 25.76], [2.18, 15.28, 26.51], [2.18, 19.62, 6.78], [0.01, 0.01, 7.34], [0.0, 17.44, 9.31], [0.0, 17.43, 11.28], [2.18, 19.61, 11.69], [0.0, 17.43, 14.18], [2.18, 19.61, 14.6], [2.18, 19.61, 16.58], [2.18, 19.61, 18.56], [4.36, 21.79, 18.98], [2.18, 19.61, 21.47], [0.01, 0.0, 21.84], [4.36, 17.44, 23.85], [4.36, 17.45, 25.79], [2.18, 19.66, 26.44], [2.18, 20.43, 57.22], [2.18, 1.1, 55.45], [0.01, 21.7, 53.71], [2.18, 20.51, 52.0], [2.18, 1.18, 50.23], [4.36, 21.68, 47.09], [4.36, 2.35, 45.32], [2.18, 1.14, 43.6], [0.0, 21.72, 41.88], [0.0, 2.39, 40.11], [2.18, 1.1, 36.97], [4.36, 21.72, 35.2], [0.0, 2.37, 33.44], [2.18, 1.19, 31.72], [0.01, 0.02, 29.92], [0.0, 16.8, 57.22], [0.0, 19.26, 55.45], [2.19, 18.07, 53.71], [0.0, 16.87, 52.0], [0.0, 19.33, 50.23], [2.18, 18.05, 47.09], [2.18, 20.51, 45.32], [0.0, 19.3, 43.6], [2.18, 18.09, 41.88], [2.18, 20.54, 40.11], [4.36, 19.26, 36.97], [2.18, 18.09, 35.2], [2.18, 20.55, 33.45], [0.0, 19.36, 31.74], [2.18, 18.15, 29.99], [2.18, 13.17, 57.22], [2.18, 15.63, 55.45], [0.01, 14.43, 53.71], [2.18, 13.24, 52.0], [2.18, 15.7, 50.23], [4.36, 14.42, 47.09], [4.36, 16.87, 45.32], [2.18, 15.67, 43.6], [0.0, 14.45, 41.88], [0.0, 16.91, 40.11], [2.18, 15.63, 36.97], [4.36, 14.45, 35.2], [0.0, 16.92, 33.46], [2.18, 15.71, 31.77], [0.01, 14.54, 29.99], [0.0, 9.54, 57.22], [0.0, 12.0, 55.45], [2.19, 10.8, 53.71], [0.0, 9.61, 52.0], [0.0, 12.07, 50.23], [2.18, 10.79, 47.09], [2.18, 13.24, 45.32], [0.0, 12.03, 43.6], [2.18, 10.82, 41.88], [2.18, 13.28, 40.11], [4.36, 12.0, 36.97], [2.18, 10.82, 35.2], [2.18, 13.28, 33.48], [0.01, 12.1, 31.8], [2.19, 10.93, 30.05], [2.18, 5.9, 57.22], [2.18, 8.37, 55.45], [0.01, 7.17, 53.71], [2.18, 5.98, 52.0], [2.18, 8.44, 50.23], [4.36, 7.16, 47.09], [4.36, 9.61, 45.32], [2.18, 8.4, 43.6], [0.0, 7.19, 41.88], [0.0, 9.65, 40.11], [2.18, 8.37, 36.97], [4.36, 7.19, 35.2], [0.0, 9.64, 33.47], [2.18, 8.45, 31.78], [0.01, 7.29, 29.99], [0.0, 2.27, 57.22], [0.0, 4.73, 55.45], [2.19, 3.54, 53.71], [0.0, 2.35, 52.0], [0.0, 4.81, 50.23], [2.18, 3.53, 47.09], [2.18, 5.98, 45.32], [0.0, 4.77, 43.6], [2.18, 3.56, 41.88], [2.18, 6.02, 40.11], [4.36, 4.74, 36.97], [2.18, 3.56, 35.2], [2.18, 6.01, 33.48], [0.0, 4.83, 31.77], [2.19, 3.7, 29.99]], "relaxed_positions_A": [[2.18, 2.18, 6.78], [0.01, 4.37, 7.34], [0.0, 0.0, 9.31], [0.0, 0.0, 11.28], [2.18, 2.18, 11.69], [0.0, 0.0, 14.18], [2.18, 2.18, 14.6], [2.18, 2.18, 16.58], [2.18, 2.18, 18.56], [4.36, 4.36, 18.98], [2.18, 2.18, 21.47], [0.0, 4.36, 21.89], [4.35, 0.0, 23.83], [4.35, 21.79, 25.78], [2.16, 2.13, 26.39], [2.18, 6.54, 6.78], [0.01, 8.72, 7.34], [0.0, 4.36, 9.31], [0.0, 4.36, 11.28], [2.18, 6.54, 11.69], [0.0, 4.36, 14.18], [2.18, 6.54, 14.6], [2.18, 6.54, 16.58], [2.18, 6.54, 18.56], [4.36, 8.72, 18.98], [2.18, 6.54, 21.47], [0.0, 8.71, 21.86], [4.36, 4.35, 23.86], [4.35, 4.33, 25.82], [2.19, 6.49, 26.46], [2.18, 10.9, 6.78], [0.01, 13.08, 7.34], [0.0, 8.72, 9.31], [0.0, 8.72, 11.28], [2.18, 10.89, 11.69], [0.0, 8.72, 14.18], [2.18, 10.89, 14.6], [2.18, 10.89, 16.58], [2.18, 10.89, 18.56], [4.36, 13.07, 18.98], [2.18, 10.89, 21.47], [0.0, 13.08, 21.86], [4.35, 8.68, 23.83], [4.35, 8.66, 25.78], [2.17, 10.89, 26.22], [2.18, 15.26, 6.78], [0.01, 17.44, 7.34], [0.0, 13.08, 9.31], [0.0, 13.07, 11.28], [2.18, 15.25, 11.69], [0.0, 13.07, 14.18], [2.18, 15.25, 14.6], [2.18, 15.25, 16.58], [2.18, 15.25, 18.56], [4.36, 17.43, 18.98], [2.18, 15.25, 21.47], [0.0, 17.43, 21.88], [4.35, 13.11, 23.83], [4.35, 13.12, 25.78], [2.18, 15.29, 26.46], [2.18, 19.62, 6.78], [0.01, 0.01, 7.34], [0.0, 17.44, 9.31], [0.0, 17.43, 11.28], [2.18, 19.61, 11.69], [0.0, 17.43, 14.18], [2.18, 19.61, 14.6], [2.18, 19.61, 16.58], [2.18, 19.61, 18.56], [4.36, 21.79, 18.98], [2.18, 19.61, 21.47], [0.0, 0.0, 21.86], [4.36, 17.44, 23.86], [4.35, 17.45, 25.81], [2.17, 19.65, 26.37], [2.19, 20.44, 57.2], [2.19, 1.11, 55.44], [0.01, 21.71, 53.7], [2.19, 20.51, 51.98], [2.19, 1.18, 50.22], [4.36, 21.69, 47.07], [4.36, 2.36, 45.31], [2.19, 1.15, 43.58], [0.01, 21.72, 41.86], [0.01, 2.4, 40.1], [2.18, 1.11, 36.95], [4.36, 21.72, 35.19], [0.0, 2.37, 33.42], [2.18, 1.19, 31.7], [0.0, 0.01, 29.91], [0.01, 16.81, 57.2], [0.01, 19.27, 55.44], [2.19, 18.07, 53.7], [0.01, 16.88, 51.98], [0.01, 19.34, 50.22], [2.18, 18.06, 47.07], [2.18, 20.51, 45.31], [0.01, 19.31, 43.58], [2.19, 18.09, 41.86], [2.19, 20.55, 40.1], [4.36, 19.27, 36.95], [2.18, 18.09, 35.19], [2.18, 20.55, 33.42], [0.0, 19.37, 31.73], [2.18, 18.15, 29.98], [2.19, 13.18, 57.2], [2.19, 15.64, 55.44], [0.01, 14.44, 53.7], [2.19, 13.25, 51.98], [2.19, 15.71, 50.22], [4.36, 14.43, 47.07], [4.36, 16.88, 45.31], [2.19, 15.67, 43.58], [0.01, 14.46, 41.86], [0.01, 16.92, 40.1], [2.18, 15.64, 36.95], [4.36, 14.46, 35.19], [0.0, 16.92, 33.44], [2.18, 15.72, 31.76], [0.0, 14.53, 29.98], [0.01, 9.54, 57.2], [0.01, 12.01, 55.44], [2.19, 10.81, 53.7], [0.01, 9.62, 51.98], [0.01, 12.08, 50.22], [2.18, 10.8, 47.07], [2.18, 13.25, 45.31], [0.01, 12.04, 43.58], [2.19, 10.83, 41.86], [2.19, 13.29, 40.1], [4.36, 12.01, 36.95], [2.18, 10.83, 35.19], [2.18, 13.28, 33.46], [0.0, 12.1, 31.78], [2.18, 10.92, 30.04], [2.19, 5.91, 57.2], [2.19, 8.37, 55.44], [0.01, 7.18, 53.7], [2.19, 5.99, 51.98], [2.19, 8.45, 50.22], [4.36, 7.16, 47.07], [4.36, 9.62, 45.31], [2.19, 8.41, 43.58], [0.01, 7.2, 41.86], [0.01, 9.66, 40.1], [2.18, 8.38, 36.95], [4.36, 7.2, 35.19], [0.0, 9.64, 33.45], [2.18, 8.45, 31.76], [0.0, 7.29, 29.98], [0.01, 2.28, 57.2], [0.01, 4.74, 55.44], [2.19, 3.55, 53.7], [0.01, 2.36, 51.98], [0.01, 4.82, 50.22], [2.18, 3.53, 47.07], [2.18, 5.99, 45.31], [0.01, 4.78, 43.58], [2.19, 3.57, 41.86], [2.19, 6.03, 40.1], [4.36, 4.74, 36.95], [2.18, 3.57, 35.19], [2.18, 6.01, 33.46], [0.0, 4.84, 31.76], [2.18, 3.69, 29.98]], "largest_force_eV_per_A": 0.041}, "notes_on_the_results": {"warnings": ["Spin–orbit coupling may close or invert Bi₂Te₂S's gap, so its edges may be out by a few tenths of an eV.", "The comparison with measurements had no search of the whole zone, and took every spin–orbit shift from r²SCAN, so it doesn't test how the edges of Bi₂Te₂S are found here."], "why_null": "Values of valence_offset_eV, conduction_offset_eV, interface_dipole_eV and alignment that aren't known to be sound are left out."}, "run_times": ["structure search with the learned potential PET-MAD and D3 (165 atoms): 243 s on 16 vCPUs (Intel Xeon).", "r²SCAN+rVV10 potentials and edges of a bulk crystal in our DFT code, 2 runs (5 atoms): 7 to 14 s each on 16 vCPUs (AMD EPYC).", "HSE06 band edges of a bulk crystal in our DFT code, 2 runs (5 atoms): 11 to 16 s each on 16 vCPUs (AMD EPYC).", "r²SCAN+rVV10 relaxation of a slab in our DFT code, 3 runs (75 to 165 atoms): 152 to 1,506 s each on 16 vCPUs (Intel Xeon).", "r²SCAN+rVV10 single point of a slab in our DFT code (165 atoms): 496 s on 60 vCPUs (Intel Xeon).", "r²SCAN+rVV10 single point of a slab in our DFT code, 2 runs (75 to 90 atoms): 139 to 170 s each on 16 vCPUs (Intel Xeon).", "HSE06 band edges of Cs₂HgO₂, at listed points and over the zone, in our DFT code (5 atoms): 11 s on 16 vCPUs (AMD EPYC).", "HSE06 band edges of Bi₂Te₂S, at listed points and over the zone, in our DFT code (5 atoms): 21 s on 16 vCPUs (Intel Xeon).", "HSE06 band edges of Bi₂Te₂S over the zone, without and with spin–orbit coupling, each started from r²SCAN, in our DFT code (5 atoms): 418 s on 16 vCPUs (Intel Xeon)."]}